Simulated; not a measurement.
{"title": "Native point defects in Al8Mo3", "crystal": {"formula": "Al8Mo3", "structure": "space group C2/m", "space group": "C2/m (12)", "r²SCAN conventional cell's edges in Å, and its angles": [9.175, 3.632, 10.029, 90.0, 100.899, 90.0]}, "method": "Plane-wave PAW DFT in our DFT code, in a periodic cell of 99 sites, at the perfect crystal's lattice at 0 K, with no spin–orbit coupling or zero-point energy. The learned potential PET-MAD proposed the starting structures, and gives none of the values. Structures and vibrations are r²SCAN's, without spin, with 0.25 eV of Gaussian smearing and k-points about 0.25 Å⁻¹ apart. Energies are single points on an interpolated mesh that is three times as fine, extrapolated from 0.15 eV of smearing to none, each with a search for lower electronic and magnetic states at 0.38 Å⁻¹. PBEsol and RPBE take those structures, scaled to their own volumes of the crystal. The smooth cutoff's middle is 450 eV in r²SCAN and 360 eV in the others. Each energy is corrected to zero pressure, by r²SCAN's stress and bulk modulus. The vibrations of 12 higher forms were run separately, in 86 minutes on an H100, and aren't among its listed runs.", "lab_check": "This method missed its lab check. The main method differed from the measured values of 12 energies of vacancies' formation and migration by 12% on average; 5 elements' activation energies of self-diffusion by 3% on average; 5 elements' diffusion coefficients at high temperatures by a factor of 6.9 on average (all too low); 7 tracers' activation energies in compounds by 27% on average (5 too high); and 4 tracers' diffusion coefficients in compounds by a factor of 110 on average (all too low). Those are in Al, Co, Cu, Mo, MoSi2, Ni2Si, Ni3Al, NiAl, TiAl and W, and we found no firm value for Ru, Rh or Ir. Only the compounds' tracers were outside our limits. Compounds were taken as exactly stoichiometric, though a slight excess of one element can move their energies by more than these misses.", "our_tests": "In r²SCAN, in five or six crystals of high symmetry, cells of over twice the size moved 24 single defects' formation energies by 2% on average (0.13 eV at most), and 10 vacancies' barriers by 2% (0.08 eV). One of those cells' 9 searches for an interstitial missed its lowest form, by 0.2 eV. Denser k-points moved such energies by under 1% on average, and prefactors by up to threefold. A second search, on another potential, repeated 20 of 20 defects' barriers, and VASP's single points differed on 13 by under 1% on average (0.04 eV at most). A search can still miss a lower form or route. ", "about": "Defects are dilute and in equilibrium, which a real film may be far from at 400 °C or less. All methods take their entropies from r²SCAN's classical harmonic vibrations, with any under 1.0 THz raised to that, and with an even thermal expansion to first order. Electrons' and spins' entropies are left out. A compound's formation energies are effective ones: the slope of the Arrhenius plot of a defect's number at 300 °C, at a fixed composition, which is about zero for the defect that holds an excess. An excess of either element is held in solution, though a real crystal may shed it as another phase. Lengths are in Å, volumes in Å³, charges in e and moments in μB. Bader charges are rough, and are left out where the program found their basins unstable.", "search": "Each unlike site's vacancy or antisite was shaken, and an extra atom was tried in the holes and as dumbbells. DFT relaxed the lowest few of each. A compound's vacancy may fall lower by taking in an atom of the other element, which isn't sought here.", "supercell": [[0.0, 10.8969, 0.0], [7.2788, 0.0, 9.8477], [6.4837, -5.4485, -9.8477]], "perfect crystal, in r²SCAN": {"Al": {}, "Mo": {}}, "sets of far-apart defects that keep the composition, eV": {"the vacancies of one formula unit": {"r²SCAN": 22.64, "PBEsol": 21.84, "RPBE": 20.07}, "one antisite of each kind": {"r²SCAN": 4.02, "PBEsol": 3.53, "RPBE": 3.46}, "Al's vacancy and interstitial": {"r²SCAN": 6.2, "PBEsol": 5.92, "RPBE": 5.56}, "Mo's vacancy and interstitial": {"r²SCAN": 7.82, "PBEsol": 7.24, "RPBE": 6.82}}, "defects": [{"defect": "Al vacancy", "0.2 at.% more Al": {"effective formation energy, eV": {"r²SCAN": 2.71, "PBEsol": 2.61, "RPBE": 2.43}, "log10 of its share of the sites at 400 °C": {"r²SCAN": -18.8, "PBEsol": -18.0, "RPBE": -16.6}}, "0.2 at.% more Mo": {"log10 of its share of the sites at 400 °C": {"r²SCAN": -12.6, "PBEsol": -12.8, "RPBE": -11.6}}, "r²SCAN relaxation volume": -6.3, "in r²SCAN": {"parts": [{"part": "Al vacancy", "site's multiplicity and symmetry": "4, m", "neighbours": {"Mo": "2 at 2.59, 2 at 2.67"}, "neighbours in the perfect cell": {"Mo": "2 at 2.54, 2 at 2.63", "Al": "1 at 2.77, 2 at 2.79, 2 at 2.82, 1 at 2.87, 1 at 2.92, 1 at 2.94"}}]}, "structure": {"elements, in order": "Al71Mo27", "positions": [[7.2513, 1.8162, -0.8816], [6.4189, 7.2644, 0.8738], [9.8839, 1.8162, -1.7673], [7.7266, 1.8161, -7.0858], [6.0856, 7.2646, 7.1081], [8.8356, 1.8157, -4.5298], [4.8793, 7.2642, 4.4868], [7.2481, -1.8206, -0.8882], [6.4911, 3.6404, 0.8911], [3.8777, 3.6819, 1.7718], [9.8774, -1.8184, -1.7713], [7.6953, -1.8063, -7.1217], [6.0907, 3.6369, 7.1185], [8.836, -1.8185, -4.5252], [4.9285, 3.6452, 4.4975], [11.8516, 0.0024, -0.886], [11.0987, 5.4446, 0.8876], [8.4408, 5.4545, 1.7504], [8.0045, 5.4551, 8.0943], [5.7138, 5.5036, 2.6839], [3.3967, 5.4492, -2.7231], [6.9306, 5.4527, 5.32], [9.5057, 5.4504, 4.5059], [7.248, 5.4528, -0.8884], [6.4911, -0.0081, 0.891], [3.8779, -0.0496, 1.7717], [9.8774, 5.4507, -1.7713], [7.6953, 5.4388, -7.1217], [6.0907, -0.0045, 7.1185], [8.8359, 5.4513, -4.5252], [4.9287, -0.0124, 4.4976], [11.8484, -3.6323, -0.8867], [11.1036, 1.8162, 0.8934], [8.464, 1.8161, 1.7672], [7.9921, 1.8162, 8.089], [5.7727, 1.8162, 2.72], [3.3891, 1.8161, -2.7153], [6.9337, 1.8163, 5.3324], [9.5087, 1.8161, 4.5077], [2.671, 3.6477, -0.8668], [2.0, 9.0084, 0.9266], [5.8205, 3.6255, -8.0674], [5.2887, 3.6355, -1.7571], [10.3659, 3.6357, 2.7267], [7.9776, 3.6304, -2.7346], [4.2457, 3.6317, -4.5091], [6.8298, 3.6366, -5.3309], [11.8516, 3.6299, -0.886], [11.0987, -1.8123, 0.8876], [8.4407, -1.8223, 1.7504], [8.0044, 9.0742, 8.0945], [5.7139, 9.0254, 2.6839], [3.3967, -1.8168, -2.7228], [6.9308, 9.0764, 5.32], [9.5059, -1.8181, 4.506], [2.6711, -0.0154, -0.8667], [1.9999, 5.5208, 0.9263], [5.8205, 0.0067, -8.0674], [5.2888, -0.003, -1.7571], [10.3659, -0.0034, 2.7267], [7.9777, 0.0018, -2.7344], [4.2459, 0.0005, -4.5089], [6.83, -0.0045, -5.3307], [2.7133, 7.2647, -0.8752], [1.9311, 1.8162, 0.891], [5.7916, -3.6322, -8.0784], [5.2926, 7.2645, -1.742], [10.3612, 7.2647, 2.7187], [7.9775, -3.6323, -2.739], [4.2425, 7.2648, -4.5145], [6.821, -3.6321, -5.3379], [0.0116, 7.2646, 0.003], [6.0849, 1.8162, -3.3596], [7.6558, 7.2646, 3.3497], [0.0009, 3.6331, 0.0021], [6.0915, -1.8194, -3.3725], [7.665, 3.6368, 3.3638], [4.5986, 5.4253, -0.0336], [10.6827, -0.0034, -3.359], [4.9772, 5.449, -6.486], [0.001, -0.0007, 0.0023], [6.0915, 5.4516, -3.3729], [7.6649, -0.0045, 3.3639], [4.5835, 1.8162, 0.015], [10.685, -3.6323, -3.3716], [4.9729, 1.8161, -6.4755], [9.177, 3.6318, -0.0017], [8.783, 3.634, 6.483], [3.0668, 9.084, 3.4211], [4.5987, -1.793, -0.0338], [10.6827, 3.6358, -3.3592], [4.9772, -1.8166, -6.4858], [9.1771, 0.0005, -0.0017], [8.783, -0.0017, 6.4832], [3.0667, 5.4453, 3.4208], [9.1801, -3.6323, -0.0087], [8.7822, 7.2647, 6.4733], [3.0897, 1.8161, 3.3609]]}}, {"defect": "Al vacancy", "0.2 at.% more Al": {"effective formation energy, eV": {"r²SCAN": 2.83, "PBEsol": 2.7, "RPBE": 2.57}, "log10 of its share of the sites at 400 °C": {"r²SCAN": -19.2, "PBEsol": -18.2, "RPBE": -17.2}}, "0.2 at.% more Mo": {"effective formation energy, eV": {"r²SCAN": 1.73, "PBEsol": 1.73, "RPBE": 1.62}, "log10 of its share of the sites at 400 °C": {"r²SCAN": -13.0, "PBEsol": -13.0, "RPBE": -12.2}}, "r²SCAN relaxation volume": -6.4, "in r²SCAN": {"parts": [{"part": "Al vacancy", "site's multiplicity and symmetry": "4, m", "neighbours": {"Al": "2 at 2.42, 2 at 2.50, 3 at 2.71, 1 at 2.90"}, "neighbours in the perfect cell": {"Al": "2 at 2.65, 2 at 2.69, 1 at 2.77, 2 at 2.82, 1 at 2.92", "Mo": "1 at 2.72, 2 at 2.79, 1 at 2.81"}}]}}, {"defect": "Al vacancy", "0.2 at.% more Al": {"effective formation energy, eV": {"r²SCAN": 2.96, "PBEsol": 2.85, "RPBE": 2.67}, "log10 of its share of the sites at 400 °C": {"r²SCAN": -20.5, "PBEsol": -19.7, "RPBE": -18.4}}, "0.2 at.% more Mo": {"effective formation energy, eV": {"r²SCAN": 1.86, "PBEsol": 1.88, "RPBE": 1.73}, "log10 of its share of the sites at 400 °C": {"r²SCAN": -14.3, "PBEsol": -14.5, "RPBE": -13.3}}, "r²SCAN relaxation volume": -5.1, "in r²SCAN": {"parts": [{"part": "Al vacancy", "site's multiplicity and symmetry": "4, m", "neighbours": {"Mo": "2 at 2.78, 1 at 2.87, 1 at 3.05"}, "neighbours in the perfect cell": {"Mo": "2 at 2.69, 1 at 2.77, 1 at 2.98"}}]}}, {"defect": "Al vacancy", "0.2 at.% more Al": {"effective formation energy, eV": {"r²SCAN": 3.47, "PBEsol": 3.35, "RPBE": 3.12}, "log10 of its share of the sites at 400 °C": {"r²SCAN": -24.2, "PBEsol": -23.3, "RPBE": -21.6}}, "0.2 at.% more Mo": {"effective formation energy, eV": {"r²SCAN": 2.37, "PBEsol": 2.38, "RPBE": 2.18}, "log10 of its share of the sites at 400 °C": {"r²SCAN": -18.0, "PBEsol": -18.1, "RPBE": -16.6}}, "r²SCAN relaxation volume": -2.7, "in r²SCAN": {"parts": [{"part": "Al vacancy", "site's multiplicity and symmetry": "4, m", "neighbours in the perfect cell": {"Mo": "2 at 2.78, 2 at 2.84, 1 at 2.97"}}]}}, {"defect": "Mo vacancy", "0.2 at.% more Al": {"effective formation energy, eV": {"r²SCAN": 0.31, "PBEsol": 0.32, "RPBE": 0.22}, "log10 of its share of the sites at 400 °C": {"r²SCAN": -4.9, "PBEsol": -5.0, "RPBE": -4.2}}, "0.2 at.% more Mo": {"effective formation energy, eV": {"r²SCAN": 3.24, "PBEsol": 2.89, "RPBE": 2.74}, "log10 of its share of the sites at 400 °C": {"r²SCAN": -21.4, "PBEsol": -18.9, "RPBE": -17.6}}, "r²SCAN relaxation volume": -1.6, "in r²SCAN": {"parts": [{"part": "Mo vacancy", "site's multiplicity and symmetry": "2, 2/m", "neighbours in the perfect cell": {"Al": "4 at 2.63, 4 at 2.79, 2 at 2.81, 2 at 2.98"}}]}, "structure": {"elements, in order": "Al72Mo26", "positions": [[7.2534, 1.8162, -0.8955], [6.509, 7.2646, 0.8954], [3.8336, 7.2646, 1.7337], [9.9283, 1.8162, -1.7341], [7.68, 1.816, -7.0191], [6.0825, 7.2645, 7.0191], [8.8313, 1.8161, -4.4979], [4.9315, 7.2646, 4.4979], [7.2568, -1.8175, -0.8856], [6.5058, 3.631, 0.8855], [3.878, 3.6308, 1.7616], [9.8845, -1.8177, -1.7619], [7.6577, -1.8055, -7.1307], [6.1049, 3.6428, 7.1307], [8.8331, -1.8258, -4.5143], [4.9295, 3.6228, 4.5141], [11.8268, 0.0141, -0.8909], [11.1053, 5.4373, 0.893], [8.4796, 5.446, 1.7722], [7.9677, 5.5532, 8.166], [5.7736, 5.4479, 2.7299], [3.4002, 5.4518, -2.7455], [6.9559, 5.412, 5.3293], [9.5227, 5.4516, 4.5146], [7.2569, 5.4497, -0.8856], [6.5058, 0.0013, 0.8855], [3.8789, 0.0016, 1.7622], [9.8843, 5.45, -1.7619], [7.6579, 5.4383, -7.1305], [6.1049, -0.0103, 7.1305], [8.833, 5.4581, -4.5144], [4.9298, 0.0096, 4.5141], [11.8383, -3.6322, -0.8877], [11.0596, 1.8161, 0.8936], [8.4705, 1.816, 1.7725], [7.9807, 1.8164, 8.0785], [5.7695, 1.8163, 2.7288], [3.3917, 1.8161, -2.7324], [6.9322, 1.8163, 5.3433], [9.5076, 1.8162, 4.524], [2.6572, 3.6435, -0.893], [1.9356, 9.0671, 0.8907], [5.7953, 3.5277, -8.1657], [5.283, 3.6349, -1.7723], [10.3623, 3.6289, 2.7454], [7.9889, 3.6328, -2.7301], [4.2397, 3.6292, -4.5146], [6.8067, 3.6688, -5.3293], [11.8267, 3.6184, -0.8908], [11.1053, -1.8048, 0.893], [8.4795, -1.8137, 1.7722], [7.9676, 8.9761, 8.1655], [5.7736, 9.0812, 2.7298], [3.4001, -1.8196, -2.7456], [6.9557, 9.1171, 5.3293], [9.5229, -1.8192, 4.5145], [2.6574, -0.011, -0.8931], [1.9358, 5.4624, 0.8906], [5.7952, 0.105, -8.1661], [5.2831, -0.0025, -1.7722], [10.3622, 0.0035, 2.7454], [7.9889, -0.0004, -2.73], [4.2398, 0.0034, -4.5148], [6.8066, -0.0364, -5.3295], [2.7028, 7.2649, -0.8938], [1.9244, 1.8161, 0.8877], [5.7823, -3.6321, -8.0783], [5.2918, 7.2646, -1.7726], [10.3709, 7.2646, 2.7324], [7.9931, -3.6323, -2.7288], [4.2547, 7.2644, -4.5242], [6.8303, -3.6323, -5.3434], [6.102, 1.8162, -3.3619], [7.6605, 7.2646, 3.3618], [0.0001, 3.6424, 0.0002], [6.1056, -1.8179, -3.3575], [7.657, 3.6306, 3.3572], [4.5983, 5.4485, 0.0031], [10.6812, 0.0039, -3.3579], [4.981, 5.4267, -6.5065], [0.0, -0.0099, -0.0002], [6.1056, 5.4502, -3.3574], [7.6569, 0.0017, 3.3573], [4.587, 1.8161, -0.0039], [10.6878, -3.6323, -3.3537], [4.9515, 1.8163, -6.4818], [9.1646, 3.6321, -0.003], [8.7816, 3.6541, 6.5064], [3.0813, 9.0771, 3.3577], [4.598, -1.8162, 0.0031], [10.6812, 3.6284, -3.3579], [4.9808, -1.7942, -6.5064], [9.1644, 0.0001, -0.0031], [8.7814, -0.0217, 6.5064], [3.0815, 5.4522, 3.3578], [9.1756, -3.6323, 0.0039], [8.811, 7.2645, 6.4817], [3.0749, 1.8162, 3.3534]]}}, {"defect": "Mo vacancy", "0.2 at.% more Al": {"effective formation energy, eV": {"r²SCAN": 0.67, "PBEsol": 0.67, "RPBE": 0.57}, "log10 of its share of the sites at 400 °C": {"r²SCAN": -6.8, "PBEsol": -6.9, "RPBE": -6.1}}, "0.2 at.% more Mo": {"effective formation energy, eV": {"r²SCAN": 3.6, "PBEsol": 3.25, "RPBE": 3.09}, "log10 of its share of the sites at 400 °C": {"r²SCAN": -23.3, "PBEsol": -20.7, "RPBE": -19.5}}, "r²SCAN relaxation volume": -1.2, "in r²SCAN": {"parts": [{"part": "Mo vacancy", "site's multiplicity and symmetry": "4, m", "neighbours in the perfect cell": {"Al": "2 at 2.54, 2 at 2.69, 1 at 2.72, 1 at 2.77, 2 at 2.78, 2 at 2.84, 1 at 2.97"}}]}}, {"defect": "Al on Mo's site", "0.2 at.% more Al": {"effective formation energy, eV": {"r²SCAN": 0.0, "PBEsol": 0.0, "RPBE": 0.0}, "log10 of its share of the sites at 400 °C": {"r²SCAN": -2.7, "PBEsol": -2.7, "RPBE": -2.7}}, "0.2 at.% more Mo": {"effective formation energy, eV": {"r²SCAN": 4.03, "PBEsol": 3.54, "RPBE": 3.46}, "log10 of its share of the sites at 400 °C": {"r²SCAN": -25.3, "PBEsol": -21.7, "RPBE": -21.1}}, "r²SCAN relaxation volume": 3.5, "in r²SCAN": {"parts": [{"part": "Al on Mo's site", "site's multiplicity and symmetry": "4, m", "neighbours": {"Al": "2 at 2.64, 4 at 2.76, 2 at 2.87, 1 at 2.90, 1 at 2.93, 1 at 3.30", "Mo": "1 at 2.78"}}]}, "structure": {"elements, in order": "Al73Mo26", "positions": [[7.2524, 1.8167, -0.8239], [6.4999, 7.2646, 0.8804], [3.8849, 7.2645, 1.7571], [9.8481, 1.8164, -1.7697], [7.6536, 1.816, -7.0852], [6.0967, 7.2647, 7.1216], [8.8982, 1.8161, -4.554], [4.9508, 7.2647, 4.5093], [7.2407, -1.7885, -0.8843], [6.4865, 3.6301, 0.9083], [3.8871, 3.6427, 1.787], [9.8774, -1.8127, -1.7569], [7.6832, -1.8669, -7.1876], [6.0996, 3.6318, 7.1198], [8.8483, -1.8537, -4.5068], [4.9358, 3.6306, 4.5199], [11.8407, 0.0054, -0.892], [11.0827, 5.4455, 0.876], [8.4525, 5.4468, 1.7639], [7.9919, 5.4402, 8.0791], [5.7684, 5.4484, 2.7392], [3.4261, 5.4477, -2.6891], [6.9391, 5.4442, 5.3473], [9.4989, 5.4727, 4.5106], [7.2408, 5.4209, -0.8843], [6.4865, 0.0026, 0.908], [3.8868, -0.0103, 1.7871], [9.8768, 5.4448, -1.7568], [7.6831, 5.4992, -7.1876], [6.0996, 0.0004, 7.1198], [8.8482, 5.4858, -4.5065], [4.9356, 0.0015, 4.5198], [11.8465, -3.6324, -0.8909], [11.0951, 1.816, 0.8881], [8.4492, 1.8161, 1.7785], [7.9923, 1.8162, 8.0866], [5.769, 1.8161, 2.737], [3.392, 1.8162, -2.7161], [6.9452, 1.816, 5.337], [9.536, 1.8161, 4.5045], [2.7005, 3.6254, -0.8745], [1.9173, 9.0721, 0.8862], [5.7755, 3.6327, -8.0986], [5.3243, 3.4715, -1.822], [10.3395, 3.6439, 2.7104], [7.9837, 3.6217, -2.7634], [4.196, 3.7267, -4.5597], [6.8593, 3.8082, -5.4398], [11.8407, 3.627, -0.8917], [11.0827, -1.8133, 0.8758], [8.4528, -1.8142, 1.7637], [7.992, 9.0891, 8.0792], [5.7683, 9.0808, 2.7387], [3.4259, -1.8155, -2.6892], [6.9392, 9.0851, 5.3472], [9.499, -1.8405, 4.5106], [2.7002, 0.0069, -0.8743], [1.9174, 5.457, 0.8861], [5.7754, -0.0006, -8.0989], [5.3234, 0.1599, -1.8214], [10.3394, -0.0117, 2.7104], [7.9843, 0.0094, -2.7638], [4.1955, -0.0947, -4.5602], [6.859, -0.1759, -5.4402], [2.6755, 7.2646, -0.882], [1.9298, 1.8162, 0.8614], [5.7583, -3.6323, -8.1033], [5.3031, 7.2646, -1.744], [10.3532, 7.2646, 2.7128], [7.9941, -3.6323, -2.7007], [4.2375, 7.2645, -4.5026], [6.8321, -3.6324, -5.3356], [6.0713, 1.8159, -3.9049], [0.0023, 7.2646, -0.0084], [7.657, 7.2647, 3.3629], [-0.0009, 3.6315, -0.0025], [6.1032, -1.8139, -3.3436], [7.6633, 3.6351, 3.3748], [4.592, 5.435, -0.0035], [10.6721, 0.0042, -3.359], [4.9669, 5.451, -6.5035], [-0.0008, 0.0009, -0.0024], [6.1032, 5.4465, -3.3435], [7.6633, -0.0028, 3.3746], [4.5705, 1.8162, 0.0967], [10.6948, -3.6325, -3.3457], [4.9775, 1.8155, -6.4623], [9.172, 3.6312, 0.0173], [8.8204, 3.6261, 6.4952], [3.0569, 9.0828, 3.3602], [4.5919, -1.8028, -0.0033], [10.672, 3.628, -3.359], [4.9669, -1.8186, -6.5035], [9.1715, 0.0015, 0.0163], [8.8204, 0.0062, 6.495], [3.0569, 5.4464, 3.3603], [9.1748, -3.6322, 0.0074], [8.7964, 7.2646, 6.5012], [3.0779, 1.8162, 3.3614]]}}, {"defect": "Al on Mo's site", "0.2 at.% more Al": {"effective formation energy, eV": {"r²SCAN": 1.17, "PBEsol": 1.06, "RPBE": 1.01}, "log10 of its share of the sites at 400 °C": {"r²SCAN": -10.8, "PBEsol": -10.0, "RPBE": -9.6}}, "0.2 at.% more Mo": {"effective formation energy, eV": {"r²SCAN": 5.2, "PBEsol": 4.6, "RPBE": 4.48}, "log10 of its share of the sites at 400 °C": {"r²SCAN": -33.4, "PBEsol": -29.0, "RPBE": -28.0}}, "r²SCAN relaxation volume": 5.6, "in r²SCAN": {"parts": [{"part": "Al on Mo's site", "site's multiplicity and symmetry": "2, 2/m", "neighbours": {"Al": "4 at 2.67, 6 at 2.82, 2 at 3.04"}}]}}, {"defect": "Mo on Al's site", "0.2 at.% more Al": {"effective formation energy, eV": {"r²SCAN": 4.02, "PBEsol": 3.53, "RPBE": 3.46}, "log10 of its share of the sites at 400 °C": {"r²SCAN": -25.4, "PBEsol": -21.8, "RPBE": -21.2}}, "0.2 at.% more Mo": {"effective formation energy, eV": {"r²SCAN": -0.01, "PBEsol": 0.0, "RPBE": -0.01}, "log10 of its share of the sites at 400 °C": {"r²SCAN": -2.7, "PBEsol": -2.7, "RPBE": -2.7}}, "r²SCAN relaxation volume": 1.4, "in r²SCAN": {"parts": [{"part": "Mo on Al's site", "site's multiplicity and symmetry": "4, m", "neighbours": {"Mo": "2 at 2.67, 1 at 2.93, 2 at 2.96", "Al": "3 at 2.73, 2 at 2.75, 1 at 2.82, 1 at 3.05"}}]}, "structure": {"elements, in order": "Al71Mo28", "positions": [[7.2525, 1.8162, -0.8765], [6.5027, 7.2646, 0.8832], [3.8682, 7.2646, 1.7671], [9.8149, 1.8162, -1.8219], [7.6636, 1.8161, -7.1832], [6.1045, 7.2646, 7.1219], [4.967, 7.2647, 4.5081], [7.2633, -1.8029, -0.8853], [6.5056, 3.6302, 0.8878], [3.8933, 3.633, 1.7758], [9.8807, -1.799, -1.7707], [7.6681, -1.8329, -7.1343], [6.0995, 3.6324, 7.116], [8.8349, -1.8647, -4.4978], [4.9417, 3.618, 4.5119], [11.8344, 0.0147, -0.8964], [11.0904, 5.4432, 0.8844], [8.4743, 5.4495, 1.7677], [7.9828, 5.4497, 8.0846], [5.7774, 5.4396, 2.718], [3.4031, 5.4556, -2.7238], [6.948, 5.4373, 5.3384], [9.5192, 5.4534, 4.5144], [7.2632, 5.4352, -0.8853], [6.5055, 0.0021, 0.8878], [3.8933, -0.0007, 1.7758], [9.8808, 5.4312, -1.7707], [7.6681, 5.4652, -7.1344], [6.0995, -0.0001, 7.116], [8.835, 5.4969, -4.4978], [4.9417, 0.0143, 4.5119], [11.8447, -3.6323, -0.8854], [11.0851, 1.8161, 0.8907], [8.4727, 1.8161, 1.7747], [7.9848, 1.8162, 8.0812], [5.7782, 1.8161, 2.7286], [3.4066, 1.8161, -2.7262], [6.9445, 1.8161, 5.3386], [9.5188, 1.8162, 4.5191], [2.6763, 3.6312, -0.8904], [1.9314, 9.099, 0.8885], [5.764, 3.6366, -8.0923], [5.2838, 3.6376, -1.7727], [10.3615, 3.63, 2.7424], [7.982, 3.631, -2.7611], [4.2335, 3.6391, -4.4955], [6.8069, 3.6939, -5.3188], [11.8344, 3.6176, -0.8964], [11.0904, -1.8109, 0.8844], [8.4742, -1.8172, 1.7677], [7.9829, 9.0795, 8.0847], [5.7774, 9.0896, 2.7179], [3.4031, -1.8233, -2.7238], [6.948, 9.092, 5.3384], [9.5192, -1.8211, 4.5144], [2.6763, 0.0011, -0.8904], [1.9314, 5.4301, 0.8885], [5.7641, -0.0044, -8.0923], [5.2838, -0.0053, -1.7727], [10.3615, 0.0022, 2.7424], [7.982, 0.0013, -2.761], [4.2334, -0.0069, -4.4955], [6.8068, -0.0617, -5.3188], [2.6757, 7.2646, -0.8805], [1.9266, 1.8162, 0.8804], [5.7729, -3.6323, -8.0837], [5.2912, 7.2646, -1.7584], [10.3595, 7.2646, 2.7349], [7.992, -3.6323, -2.6934], [4.2458, 7.2646, -4.5064], [6.8259, -3.6324, -5.3253], [0.0073, 7.2646, 0.0152], [6.0943, 1.8161, -3.3516], [7.6512, 7.2646, 3.3556], [0.0009, 3.6335, 0.0012], [6.097, -1.8363, -3.3434], [7.6651, 3.6335, 3.358], [4.5955, 5.4463, -0.0025], [10.6892, 0.0181, -3.4058], [4.9793, 5.4413, -6.4878], [0.0009, -0.0011, 0.0012], [6.097, 5.4686, -3.3434], [7.6651, -0.0012, 3.358], [4.5909, 1.8162, -0.0035], [10.699, -3.6323, -3.3502], [4.9877, 1.8161, -6.4742], [9.1742, 3.623, 0.0085], [8.7959, 3.6344, 6.4936], [3.0685, 9.086, 3.4134], [4.5955, -1.814, -0.0026], [10.6893, 3.6143, -3.4058], [4.9793, -1.809, -6.4878], [9.1742, 0.0093, 0.0085], [8.7959, -0.0021, 6.4936], [3.0685, 5.4432, 3.4134], [9.1824, -3.6323, -0.0039], [8.7928, 7.2646, 6.495], [3.0731, 1.8162, 3.3648], [8.7121, 1.816, -4.6683]]}}, {"defect": "Mo on Al's site", "0.2 at.% more Al": {"effective formation energy, eV": {"r²SCAN": 4.15, "PBEsol": 3.72, "RPBE": 3.58}, "log10 of its share of the sites at 400 °C": {"r²SCAN": -26.4, "PBEsol": -23.2, "RPBE": -22.1}}, "0.2 at.% more Mo": {"effective formation energy, eV": {"r²SCAN": 0.12, "PBEsol": 0.18, "RPBE": 0.12}, "log10 of its share of the sites at 400 °C": {"r²SCAN": -3.7, "PBEsol": -4.1, "RPBE": -3.7}}, "r²SCAN relaxation volume": 3.5, "in r²SCAN": {"parts": [{"part": "Mo on Al's site", "site's multiplicity and symmetry": "4, m", "neighbours": {"Mo": "2 at 2.58, 1 at 2.96"}}]}}, {"defect": "Mo on Al's site", "0.2 at.% more Al": {"effective formation energy, eV": {"r²SCAN": 4.28, "PBEsol": 3.85, "RPBE": 3.76}, "log10 of its share of the sites at 400 °C": {"r²SCAN": -27.2, "PBEsol": -24.0, "RPBE": -23.2}}, "0.2 at.% more Mo": {"effective formation energy, eV": {"r²SCAN": 0.25, "PBEsol": 0.31, "RPBE": 0.29}, "log10 of its share of the sites at 400 °C": {"r²SCAN": -4.5, "PBEsol": -4.9, "RPBE": -4.8}}, "r²SCAN relaxation volume": 3.2, "in r²SCAN": {"parts": [{"part": "Mo on Al's site", "site's multiplicity and symmetry": "4, m", "neighbours": {"Mo": "2 at 2.57, 2 at 2.73", "Al": "3 at 2.78, 2 at 2.80, 1 at 2.87, 1 at 2.92, 1 at 2.94"}, "moment": 0.4}]}}, {"defect": "Mo on Al's site", "0.2 at.% more Al": {"effective formation energy, eV": {"r²SCAN": 5.0, "PBEsol": 4.49, "RPBE": 4.36}, "log10 of its share of the sites at 400 °C": {"r²SCAN": -32.1, "PBEsol": -28.2, "RPBE": -27.2}}, "0.2 at.% more Mo": {"effective formation energy, eV": {"r²SCAN": 0.97, "PBEsol": 0.96, "RPBE": 0.89}, "log10 of its share of the sites at 400 °C": {"r²SCAN": -9.4, "PBEsol": -9.2, "RPBE": -8.8}}, "r²SCAN relaxation volume": 4.1, "in r²SCAN": {"parts": [{"part": "Mo on Al's site", "site's multiplicity and symmetry": "4, m", "neighbours": {"Mo": "1 at 2.59, 2 at 2.87, 1 at 2.90", "Al": "2 at 2.68, 2 at 2.70, 3 at 2.73, 1 at 2.94"}, "moment": 0.75}]}}, {"defect": "Al interstitial", "0.2 at.% more Al": {"effective formation energy, eV": {"r²SCAN": 3.49, "PBEsol": 3.31, "RPBE": 3.13}, "log10 of its share of the sites at 400 °C": {"r²SCAN": -24.4, "PBEsol": -23.0, "RPBE": -21.7}}, "0.2 at.% more Mo": {"effective formation energy, eV": {"r²SCAN": 4.58, "PBEsol": 4.27, "RPBE": 4.08}, "log10 of its share of the sites at 400 °C": {"r²SCAN": -30.5, "PBEsol": -28.2, "RPBE": -26.8}}, "r²SCAN relaxation volume": 22.6, "in r²SCAN": {"parts": [{"part": "Al interstitial", "neighbours": {"Al": "1 at 2.28, 1 at 2.30, 2 at 2.36", "Mo": "1 at 2.49, 1 at 2.59"}}], "other atoms far off any site, with that distance": [["Al", 0.61]]}, "structure": {"elements, in order": "Al73Mo27", "positions": [[6.4742, 7.2167, 0.9472], [3.8707, 7.2669, 1.752], [9.8843, 1.8389, -1.7557], [7.6611, 1.8226, -7.1063], [6.1098, 7.2717, 7.1246], [8.9064, 2.2873, -4.5208], [4.9548, 7.2907, 4.5162], [7.2219, -1.9625, -0.7904], [6.4744, 3.6802, 0.9467], [3.8709, 3.63, 1.7517], [9.886, -1.8392, -1.7543], [7.6612, -1.823, -7.1071], [6.11, 3.625, 7.1247], [8.9068, -2.2845, -4.5211], [4.9552, 3.6057, 4.5159], [11.8449, 0.0001, -0.8917], [11.0948, 5.4483, 0.8892], [8.4708, 5.4483, 1.7998], [7.9872, 5.4485, 8.0729], [5.7547, 5.4483, 2.7824], [3.4115, 5.4484, -2.735], [6.9359, 5.4484, 5.3546], [9.5082, 5.4484, 4.5203], [7.2316, 5.4489, -0.8376], [6.5161, -0.0002, 0.8658], [3.9083, -0.0001, 1.7221], [9.9194, 5.4487, -1.7258], [7.6769, 5.4486, -7.1748], [6.1363, 0.0001, 7.1222], [8.8455, 5.4489, -4.5227], [4.9585, 0.0003, 4.4992], [11.8704, -3.638, -0.8815], [11.0779, 1.8405, 0.8775], [8.4651, 1.8361, 1.7888], [7.9974, 1.8175, 8.0665], [5.7773, 1.805, 2.7187], [3.4117, 1.8365, -2.7167], [6.9493, 1.8079, 5.337], [9.5118, 1.8371, 4.5017], [2.6731, 3.6476, -0.8865], [1.9155, 9.0704, 0.8642], [5.7882, 3.6432, -8.099], [5.2639, 3.6252, -1.8051], [10.3385, 3.6541, 2.7271], [7.9895, 3.7063, -2.6282], [4.2338, 3.6347, -4.5215], [6.7783, 3.6939, -5.3691], [11.8702, 3.6377, -0.8815], [11.0779, -1.8407, 0.8776], [8.4651, -1.8362, 1.7889], [7.9973, 9.0793, 8.0665], [5.7772, 9.0919, 2.7191], [3.4117, -1.8367, -2.7169], [6.9492, 9.089, 5.337], [9.5118, -1.8372, 4.5016], [2.6722, -0.0002, -0.8871], [1.8979, 5.4485, 0.8922], [5.6989, 0.0, -8.1651], [5.2174, -0.0002, -1.7943], [10.3202, 0.0, 2.7117], [8.3235, 0.0017, -4.3658], [4.1325, 0.0, -4.481], [6.3892, -0.0008, -5.6043], [2.673, 7.2493, -0.8865], [1.9155, 1.8263, 0.8639], [5.7881, -3.6435, -8.0991], [5.2637, 7.2717, -1.8052], [10.3385, 7.2426, 2.7271], [7.9898, -3.7056, -2.6292], [4.2337, 7.2621, -4.5217], [6.7786, -3.6935, -5.369], [7.2222, 1.9616, -0.7906], [7.8872, -0.0011, -2.1296], [0.0012, 7.272, -0.014], [6.2112, 1.772, -3.3849], [7.6447, 7.2599, 3.3792], [0.0013, 3.6247, -0.014], [6.2106, -1.7722, -3.3849], [7.6447, 3.6368, 3.3792], [4.5872, 5.4485, -0.004], [10.7057, -0.0004, -3.3559], [4.9629, 5.4483, -6.4929], [0.0093, -0.0001, -0.0194], [6.1129, 5.4486, -3.3594], [7.6622, 0.0001, 3.3545], [4.5914, 1.8311, 0.0002], [10.729, -3.6667, -3.3439], [4.9199, 1.8449, -6.5186], [9.1723, 3.6553, 0.02], [8.8123, 3.6344, 6.4893], [3.0927, 9.1217, 3.3064], [4.5913, -1.8313, 0.0003], [10.7293, 3.6671, -3.3438], [4.9197, -1.8452, -6.5189], [9.1854, 0.0, 0.0558], [8.8312, 0.0, 6.4828], [3.0997, 5.4481, 3.3317], [9.1723, -3.6554, 0.0204], [8.8122, 7.2624, 6.4892], [3.0926, 1.7756, 3.3062]]}}, {"defect": "Mo on Al's site and Al interstitial, which the Mo interstitial can turn into", "0.2 at.% more Al": {"effective formation energy, eV": {"r²SCAN": 7.22, "PBEsol": 6.7, "RPBE": 6.44}, "log10 of its share of the sites at 400 °C": {"r²SCAN": -47.9, "PBEsol": -44.0, "RPBE": -42.0}}, "0.2 at.% more Mo": {"effective formation energy, eV": {"r²SCAN": 4.29, "PBEsol": 4.13, "RPBE": 3.92}, "log10 of its share of the sites at 400 °C": {"r²SCAN": -31.5, "PBEsol": -30.2, "RPBE": -28.6}}, "r²SCAN relaxation volume": 25.1, "in r²SCAN": {"parts": [{"part": "Mo on Al's site", "site's multiplicity and symmetry": "4, m", "neighbours": {"Mo": "2 at 2.59, 2 at 2.74"}}, {"part": "Al interstitial", "neighbours": {"Al": "2 at 2.30, 2 at 2.37"}}], "the parts' distances from each other, from an antisite's lattice site": [4.0], "other atoms far off any site, with that distance": [["Al", 0.62]]}, "structure": {"elements, in order": "Al72Mo28", "positions": [[6.4853, 7.2646, 0.8933], [3.7895, 7.2646, 1.6688], [12.4973, 1.8164, -2.1167], [7.626, 1.8162, -7.1501], [6.4326, 7.2644, 5.4757], [8.7274, 1.8161, -4.5061], [4.5201, 7.2647, 4.203], [7.2696, -1.8236, -0.8801], [6.501, 3.6446, 0.8708], [3.8877, 3.6221, 1.748], [9.851, -1.7361, -1.8135], [7.6458, -1.8335, -7.123], [6.0841, 3.5662, 7.2118], [8.8277, -1.8144, -4.5226], [4.9007, 3.5395, 4.4735], [11.7741, -0.1192, -0.8081], [11.0524, 5.4897, 0.9385], [8.4585, 5.4591, 1.7614], [7.9823, 5.4274, 8.0897], [5.7706, 5.4349, 2.7448], [3.4245, 5.4397, -2.7188], [7.0153, 4.9763, 5.3227], [9.5475, 5.4209, 4.5167], [7.2695, 5.456, -0.8801], [6.501, -0.0121, 0.8707], [3.8876, 0.0104, 1.7479], [9.8508, 5.3681, -1.8134], [7.6458, 5.4659, -7.123], [6.0843, 0.0659, 7.2115], [8.8278, 5.4468, -4.5227], [4.9008, 0.0929, 4.4734], [11.8005, -3.6324, -0.8476], [11.0886, 1.8162, 0.8407], [8.4893, 1.8163, 1.7485], [8.0114, 1.8161, 8.1198], [5.7858, 1.8162, 2.6634], [3.441, 1.8162, -2.7227], [6.9623, 1.8161, 5.3255], [9.5515, 1.8162, 4.4982], [2.6909, 3.6259, -0.8823], [1.9038, 9.1103, 0.8727], [5.7638, 3.6441, -8.0742], [5.3109, 3.6277, -1.767], [10.3638, 3.6226, 2.7103], [7.9914, 3.6056, -2.7081], [4.2568, 3.624, -4.5097], [6.8197, 3.6452, -5.3464], [11.7739, 3.7517, -0.8081], [11.0525, -1.8573, 0.9383], [8.4586, -1.8267, 1.7613], [7.9825, 9.102, 8.0899], [5.7705, 9.0944, 2.7446], [3.4246, -1.8072, -2.7189], [7.0153, 9.5525, 5.3226], [9.5475, -1.7884, 4.5166], [2.6909, 0.0066, -0.8823], [1.9038, 5.419, 0.8727], [5.7638, -0.0117, -8.0743], [5.311, 0.0047, -1.7669], [10.3638, 0.0099, 2.7102], [7.9916, 0.0269, -2.7079], [4.2569, 0.0084, -4.5097], [6.8197, -0.0128, -5.3465], [2.6749, 7.2647, -0.8955], [1.9104, 1.8162, 0.886], [5.7718, -3.6323, -8.0591], [5.3086, 7.2648, -1.7722], [10.3542, 7.2646, 2.786], [8.0137, -3.6323, -2.7179], [4.2554, 7.2647, -4.4892], [6.8231, -3.6323, -5.3247], [7.2816, 1.8164, -0.882], [0.0462, 7.2647, 0.0543], [6.1046, 1.8162, -3.367], [7.6969, 7.2647, 3.3301], [-0.0106, 3.6121, 0.0144], [6.1276, -1.8096, -3.3507], [7.6825, 3.5941, 3.3145], [4.5871, 5.443, -0.0136], [10.8445, 0.0758, -3.4918], [4.9653, 5.4506, -6.472], [-0.0106, 0.0202, 0.0145], [6.1274, 5.4421, -3.3506], [7.6825, 0.0383, 3.3144], [4.5846, 1.8162, -0.0051], [10.6867, -3.6325, -3.3468], [4.97, 1.8162, -6.4938], [9.1408, 3.6523, 0.0704], [8.8331, 3.5981, 6.5082], [3.0277, 9.1071, 3.3232], [4.5871, -1.8106, -0.0135], [10.8448, 3.5566, -3.4923], [4.9653, -1.8181, -6.4721], [9.141, -0.0198, 0.0701], [8.8331, 0.0343, 6.5082], [3.0276, 5.4221, 3.3234], [9.175, -3.6323, -0.0164], [8.8175, 7.2647, 6.4904], [3.0652, 1.8162, 3.351], [9.9034, 1.8168, -1.8225]]}}, {"defect": "Mo on Al's site and Al interstitial, which the Mo interstitial can turn into", "0.2 at.% more Al": {"effective formation energy, eV": {"r²SCAN": 7.24, "PBEsol": 6.65, "RPBE": 6.35}, "log10 of its share of the sites at 400 °C": {"r²SCAN": -48.1, "PBEsol": -43.6, "RPBE": -41.4}}, "0.2 at.% more Mo": {"effective formation energy, eV": {"r²SCAN": 4.31, "PBEsol": 4.07, "RPBE": 3.83}, "log10 of its share of the sites at 400 °C": {"r²SCAN": -31.6, "PBEsol": -29.8, "RPBE": -28.0}}, "r²SCAN relaxation volume": 28.1, "in r²SCAN": {"parts": [{"part": "Mo on Al's site", "site's multiplicity and symmetry": "4, m", "neighbours": {"Mo": "1 at 2.38, 1 at 2.47"}}, {"part": "Al interstitial"}], "the parts' distances from each other, from an antisite's lattice site": [1.48], "other atoms far off any site, with that distance": [["Mo", 0.87]]}}, {"defect": "Mo on Al's site and Al interstitial, which the Mo interstitial can turn into", "0.2 at.% more Al": {"effective formation energy, eV": {"r²SCAN": 7.27, "PBEsol": 6.71, "RPBE": 6.43}, "log10 of its share of the sites at 400 °C": {"r²SCAN": -47.9, "PBEsol": -43.7, "RPBE": -41.6}}, "0.2 at.% more Mo": {"effective formation energy, eV": {"r²SCAN": 4.34, "PBEsol": 4.14, "RPBE": 3.91}, "log10 of its share of the sites at 400 °C": {"r²SCAN": -31.5, "PBEsol": -29.9, "RPBE": -28.2}}, "r²SCAN relaxation volume": 26.6, "in r²SCAN": {"parts": [{"part": "Mo on Al's site", "site's multiplicity and symmetry": "4, m", "neighbours": {"Al": "1 at 2.56, 1 at 2.64, 1 at 2.65, 1 at 2.67, 1 at 2.72, 3 at 2.77", "Mo": "1 at 2.57, 1 at 2.60, 1 at 3.17"}}, {"part": "Al interstitial", "neighbours": {"Al": "1 at 2.29, 1 at 2.30, 2 at 2.39"}}], "the parts' distances from each other, from an antisite's lattice site": [3.93], "other atoms far off any site, with that distance": [["Al", 0.67]]}}, {"defect": "Mo on Al's site and Al interstitial, which the Mo interstitial can turn into", "0.2 at.% more Al": {"effective formation energy, eV": {"r²SCAN": 7.35, "PBEsol": 6.86, "RPBE": 6.55}, "log10 of its share of the sites at 400 °C": {"r²SCAN": -48.4, "PBEsol": -44.7, "RPBE": -42.4}}, "0.2 at.% more Mo": {"effective formation energy, eV": {"r²SCAN": 4.42, "PBEsol": 4.29, "RPBE": 4.03}, "log10 of its share of the sites at 400 °C": {"r²SCAN": -31.9, "PBEsol": -30.9, "RPBE": -29.0}}, "r²SCAN relaxation volume": 25.4, "in r²SCAN": {"parts": [{"part": "Mo on Al's site", "site's multiplicity and symmetry": "4, m", "neighbours": {"Al": "1 at 2.58, 2 at 2.69, 1 at 2.73, 1 at 2.75, 1 at 2.78, 1 at 2.91, 2 at 2.96"}}, {"part": "Al interstitial"}], "the parts' distances from each other, from an antisite's lattice site": [3.13], "other atoms far off any site, with that distance": [["Al", 0.66]]}}, {"defect": "Mo interstitial", "0.2 at.% more Al": {"effective formation energy, eV": {"r²SCAN": 7.51, "PBEsol": 6.92, "RPBE": 6.61}, "log10 of its share of the sites at 400 °C": {"r²SCAN": -49.6, "PBEsol": -45.2, "RPBE": -42.9}}, "0.2 at.% more Mo": {"effective formation energy, eV": {"r²SCAN": 4.58, "PBEsol": 4.34, "RPBE": 4.09}, "log10 of its share of the sites at 400 °C": {"r²SCAN": -33.2, "PBEsol": -31.3, "RPBE": -29.5}}, "r²SCAN relaxation volume": 29.3, "in r²SCAN": {"parts": [{"part": "Mo interstitial", "neighbours": {"Mo": "1 at 2.34, 1 at 2.44", "Al": "1 at 2.39, 1 at 2.40, 1 at 2.42, 1 at 2.44"}}], "other atoms far off any site, with that distance": [["Al", 0.66]]}}], "doubts": ["Some of these results are doubtful; see the notes after them."], "notes_on_the_results": {"doubts": ["The search found other magnetic states, lower by up to 0.05 eV in r²SCAN. Their energies are used, but their structures weren't relaxed again. r²SCAN tends to overstate metals' magnetism."]}, "run_times": ["r²SCAN relaxation of the crystal, and its stresses in each functional, in our DFT code (11 atoms): 208 s on 16 vCPUs (AMD EPYC).", "r²SCAN relaxation in our DFT code, 19 runs (98 to 100 atoms): 7 to 15 s each on one H200.", "r²SCAN single point, with a search for lower electronic states, in our DFT code, 19 runs (98 to 100 atoms): 14 to 33 s each on one H200.", "PBEsol single point, with a search for lower electronic states, in our DFT code, 19 runs (98 to 100 atoms): 11 to 22 s each on one H200.", "RPBE single point, with a search for lower electronic states, in our DFT code, 19 runs (98 to 100 atoms): 11 to 14 s each on one H200.", "r²SCAN vibrations in our DFT code, 4 runs (98 to 99 atoms): 23 to 259 s each on one H200.", "search for forms on a learned potential, 6 runs (98 to 100 atoms): 42 to 312 s each on 16 vCPUs (AMD EPYC, Intel Xeon).", "r²SCAN single points on proposed structures in our DFT code, 7 runs (98 to 100 atoms): 7 to 13 s each on one H200.", "r²SCAN vibrations, for some of the atoms, in our DFT code, 20 runs (98 to 100 atoms): 1,405 to 8,949 s each on 16 vCPUs (AMD EPYC, Intel Xeon)."]}